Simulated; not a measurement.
{"property": "cleavage with guests", "host": "NiAl", "host_structure": "B2", "plane": "(1 1 0)", "guest": "Ni on Al sites", "coverage": "2.16 per nm², which is 1 in 4 of the plane's own cells", "series": ["The cleavage of B2 NiAl on (1 1 0), with guests on Al sites, 1 in 4 cells", "The cleavage of B2 NiAl on (1 1 0), with Ni on Al sites"], "definition": "The guests lie in an ordered sheet at the cut. The work of separation is the energy to part the crystal at a cut, per unit area, and so is the sum of the two new faces' energies. The rigid one moves the two sides apart with no atom relaxed, and the traction is its slope with the opening. The relaxed work's change for each guest is the guest's energy on the new face less that in the crystal, which is the segregation energy in Rice and Wang's theory of embrittlement. A negative one weakens the crystal. The number of guests is fixed, as in a fast fracture, and every cell is neutral. The relaxed work takes them from their lowest form in the crystal to their lowest on a face, and the rigid one parts the crystal as it has relaxed around them. The rigid values are those of one cut. The cut one layer further along, or one that leaves the guests on the other half, can be weaker. Other defects of the same atoms in the crystal, such as an interstitial guest beside a vacancy, weren't searched, and may be lower. The z axis is the plane's normal, so a slab's upper face is (1 1 0).", "method": "r²SCAN in VASP 6.6.1 (a patched build), on 56 sites that are 14.2 Å thick, in a cell of 7.01 × 7.01 Å at 71°, with about 12.5 Å of vacuum once they're apart. The learned potential PET-MAD ranked the plane's cuts, of which r²SCAN's lowest was taken, and searched the clean faces for a reconstruction in this cell. It then relaxed the guest from the faces' outermost Al sites, and from each sort of Al site in the crystal, in 22 relaxations. r²SCAN relaxed the lowest forms, and every value and structure here is DFT's. In the crystal the plane's lattice and the cell's lean were held, and its height relaxed on the coarser mesh, so the traction at no opening isn't quite zero. Moments were tried with the guest in the crystal and on a face. In the guest's relaxations, the host's own atoms were given moments only on a face whose clean form has some. Proposed forms in which a layer peels off were left out, since in a metastable crystal they begin another phase. So were clean faces on which the search's heat or hard shakes had put an atom on another element's site, or sunk one metal below another, which takes diffusion. The slab's middle, with 8 of its atoms, was held as in the crystal. The rest was relaxed on 15 k-points, and the energy is on 36 k-points, with Methfessel–Paxton smearing of 0.2 eV and, where its faces differ, a dipole correction. A relaxation had that only if the slab has a gap and its two vacuum levels differ by over 1 eV. The closed cell has the same points in the plane, and its cut was opened by lengthening its third vector, with fewer points along that as it opens, which can move the curve's tail by up to 3% of the work. All values are from plane waves to 600 eV and the PAW datasets Ni_sv_GW and Al. Stresses were corrected for the basis's Pulay stress. Moments, parallel on each face, were tried on any d elements among the atoms that lose bonds. A magnetic state is given if it's over 4 meV lower, so where moments are just setting in, a traction can be too high by a few per cent of the peak. PBEsol, RPBE and r²SCAN+rVV10 repeated the key energies, and the traction at r²SCAN's peak, as single points on its structures, strained to their own lattices, but for r²SCAN+rVV10, which is on r²SCAN's. The other functionals had the starting moments of r²SCAN's magnetic states, and tried no others. Bader's charges are from critic2. Neighbours are listed out to 3.02 Å, or to 1.22 times the nearest one's distance if that is more, and gaps are those on the k-mesh. There is no spin–orbit coupling, zero-point motion or temperature.", "known_errors": "Values of this sort haven't been checked against measurements. In a few tests, a finer k-mesh, a thicker slab or single points in a second code, our DFT code, moved a guest's change in the relaxed work by about 0.01 eV, or under 1% of its cell's work. A harder search of 9 random cases moved none by over 0.01 eV. Those forms are included, but a face, or a guest on a site, may have a lower one too. The changes in the rigid work and the traction depend far more on the guest's form, and on how it lies to the cut: with N in AlN, two equally low forms give the first as 0.0 and −1.0 eV. ", "change_in_the_relaxed_work_eV_per_guest": {"r2SCAN": 0.51, "PBEsol": 0.51, "RPBE": 0.34, "r2SCAN+rVV10": 0.56}, "agreement_on_that_change": "The methods agree on the sign. They span 0.22 eV, or 46% of their mean size.", "change_in_the_relaxed_work_percent": {"r2SCAN": 5.0, "PBEsol": 4.9, "RPBE": 3.9, "r2SCAN+rVV10": 4.8}, "change_in_the_rigid_work_eV_per_guest": {"r2SCAN": 0.38, "PBEsol": 0.41, "RPBE": 0.27, "r2SCAN+rVV10": 0.43}, "change_in_the_peak_traction_percent": {"r2SCAN": 2.5, "PBEsol": 2.5, "RPBE": 2.2, "r2SCAN+rVV10": 2.9}, "agreement_on_the_traction's_change": "The methods agree on the sign. They span 0.7 percentage points, or 28% of their mean size.", "relaxed_work_of_separation_J_per_m2": {"with_guests": {"r2SCAN": 3.73, "PBEsol": 3.8, "RPBE": 2.99, "r2SCAN+rVV10": 4.23}, "clean": {"r2SCAN": 3.55, "PBEsol": 3.62, "RPBE": 2.88, "r2SCAN+rVV10": 4.03}}, "peak_traction_GPa": {"with_guests": {"r2SCAN": 28.7, "PBEsol": 27.7, "RPBE": 23.3, "r2SCAN+rVV10": 29.9}, "clean": {"r2SCAN": 28.0, "PBEsol": 27.0, "RPBE": 22.9, "r2SCAN+rVV10": 29.0}}, "cut": {"bonds_broken_in_the_cell": "16 Ni–Al of 2.48 Å, 8 Ni–Ni of 2.86 Å, 8 Al–Al of 2.86 Å", "outermost_atoms": "4 Ni + 4 Al on both faces", "gap_between_its_atomic_planes_ang": 2.02}, "perfect_crystal_r2SCAN": {"space_group": "Pm-3m (221)", "conventional_cell_to_which_the_indices_refer": {"a_ang": 2.86}, "atoms": [{"element": "Ni", "neighbours_ang": "8 Al at 2.477, 6 Ni at 2.860", "bader_charge_e": -1.86}, {"element": "Al", "neighbours_ang": "8 Ni at 2.477, 6 Al at 2.860", "bader_charge_e": 1.86}]}, "guest_in_the_crystal_r2SCAN": {"distance_from_the_cut's_middle_ang": 1.01, "neighbours_ang": "4 Ni at 2.486, 4 Ni at 2.501, 4 Al at 2.792, 2 Al at 2.809", "bader_charge_e": -0.23, "expansion_along_the_normal_ang": -0.05, "starts_on_the_coarser_mesh": [{"start": "one of the search's", "ended": "as the one given"}], "structure": {"cell_ang": [[5.721, -4.045, 0.0], [5.721, 4.045, 0.0], [0.0, -2.023, 14.112]], "atoms_ang": ["Ni -0.008 2.027 0.998", "Al -1.430 -0.038 0.959", "Ni -0.008 4.042 3.014", "Al -1.430 2.022 3.007", "Ni 0.002 6.065 5.044", "Al -1.430 4.044 5.037", "Ni 0.001 8.093 7.065", "Al -1.430 6.069 7.060", "Ni -0.008 10.110 9.080", "Al -1.430 8.091 9.089", "Ni 0.007 12.132 11.076", "Al -1.430 10.151 11.137", "Ni 0.017 14.175 13.104", "Ni 2.854 2.026 1.020", "Al 1.429 0.003 1.007", "Ni 2.869 4.049 3.016", "Al 1.435 2.023 3.013", "Ni 2.859 6.066 5.032", "Al 1.432 4.044 5.033", "Ni 2.858 8.094 7.052", "Al 1.432 6.069 7.064", "Ni 2.868 10.116 9.083", "Al 1.435 8.090 9.084", "Ni 2.868 12.131 11.098", "Al 1.429 10.110 11.089", "Ni 2.844 14.141 13.105", "Al 1.379 12.136 13.104", "Ni 5.727 2.026 1.020", "Al 4.291 0.044 0.958", "Ni 5.713 4.049 3.016", "Al 4.291 2.023 3.026", "Ni 5.722 6.066 5.032", "Al 4.291 4.044 5.041", "Ni 5.723 8.094 7.052", "Al 4.291 6.069 7.056", "Ni 5.713 10.116 9.083", "Al 4.291 8.090 9.071", "Ni 5.713 12.131 11.098", "Al 4.291 10.069 11.139", "Ni 5.738 14.141 13.105", "Al 4.291 12.136 13.104", "Ni 8.589 2.027 0.998", "Al 7.152 0.003 1.007", "Ni 8.589 4.042 3.014", "Al 7.147 2.023 3.013", "Ni 8.579 6.065 5.044", "Al 7.149 4.044 5.033", "Ni 8.580 8.093 7.065", "Al 7.149 6.069 7.064", "Ni 8.590 10.110 9.080", "Al 7.147 8.090 9.084", "Ni 8.575 12.132 11.076", "Al 7.152 10.110 11.089", "Ni 8.564 14.175 13.104", "Al 7.202 12.136 13.104", "Ni -1.430 12.136 13.104"]}}, "guest_on_a_face_r2SCAN": {"face": "upper", "height_over_the_host's_outermost_atom_ang": -0.15, "neighbours_ang": "2 Ni at 2.452, 4 Ni at 2.515, 2 Al at 2.752, 2 Al at 2.773", "bader_charge_e": -0.21, "work_function_eV": {"upper_face": 4.87, "lower_face": 4.83}, "starts_on_the_coarser_mesh": [{"start": "one of the search's", "ended": "as the one given"}], "structure": {"cell_ang": [[5.721, -4.045, 0.0], [5.721, 4.045, 0.0], [0.0, 0.0, 24.6]], "atoms_ang": ["Ni 0.001 2.025 6.355", "Al -1.430 0.002 6.169", "Ni 0.000 4.047 8.294", "Al -1.430 2.025 8.258", "Ni 0.000 6.069 10.273", "Al -1.430 4.047 10.299", "Ni 0.000 8.093 12.318", "Al -1.430 6.070 12.318", "Ni -0.010 10.114 14.365", "Al -1.430 8.093 14.348", "Ni 0.009 12.138 16.309", "Al -1.430 10.140 16.402", "Ni 0.015 14.197 18.282", "Ni 2.859 2.025 6.355", "Al 1.430 0.002 6.167", "Ni 2.860 4.047 8.297", "Al 1.430 2.025 8.259", "Ni 2.860 6.072 10.273", "Al 1.431 4.047 10.300", "Ni 2.860 8.093 12.318", "Al 1.430 6.070 12.318", "Ni 2.870 10.117 14.365", "Al 1.430 8.093 14.333", "Ni 2.853 12.138 16.347", "Al 1.430 10.115 16.366", "Ni 2.845 14.125 18.282", "Al 1.338 12.138 18.449", "Ni 5.721 2.025 6.355", "Al 4.290 0.002 6.171", "Ni 5.721 4.047 8.297", "Al 4.290 2.025 8.258", "Ni 5.721 6.072 10.273", "Al 4.290 4.047 10.301", "Ni 5.721 8.093 12.318", "Al 4.290 6.070 12.318", "Ni 5.711 10.117 14.365", "Al 4.290 8.093 14.320", "Ni 5.728 12.138 16.347", "Al 4.290 10.091 16.402", "Ni 5.736 14.125 18.282", "Al 4.290 12.138 18.432", "Ni 8.580 2.025 6.355", "Al 7.151 0.002 6.167", "Ni 8.580 4.047 8.294", "Al 7.151 2.025 8.259", "Ni 8.581 6.069 10.273", "Al 7.150 4.047 10.300", "Ni 8.581 8.093 12.318", "Al 7.151 6.070 12.318", "Ni 8.591 10.114 14.365", "Al 7.151 8.093 14.333", "Ni 8.571 12.138 16.309", "Al 7.151 10.115 16.366", "Ni 8.566 14.197 18.282", "Al 7.243 12.138 18.449", "Ni -1.430 12.138 18.294"]}}, "clean_slab_r2SCAN": {"work_function_eV": 4.87, "largest_move_from_the_crystal's_sites_ang": 0.11}, "rigid_opening_with_guests_r2SCAN": {"columns": ["opening_ang", "energy_J_per_m2", "traction_GPa"], "rows": ["0 | 0.0 | -0.5", "0.25 | 0.324 | 22.2", "0.45 | 0.839 | 28.1", "0.53 | 1.066 | 28.7", "0.65 | 1.406 | 27.9", "0.9 | 2.061 | 24.0", "1.4 | 2.985 | 13.8", "2.2 | 3.613 | 4.01", "apart | 3.876 | –"]}, "rigid_opening_clean_r2SCAN": {"columns": ["opening_ang", "energy_J_per_m2", "traction_GPa"], "rows": ["0 | 0.0 | 0.17", "0.25 | 0.322 | 21.9", "0.45 | 0.831 | 27.7", "0.52 | 1.025 | 28.0", "0.65 | 1.386 | 27.3", "0.9 | 2.027 | 23.4", "1.4 | 2.935 | 13.7", "2.2 | 3.5 | 3.41", "apart | 3.744 | –"]}, "run_times": ["r²SCAN relaxation of the crystal, in VASP (2 atoms): 230 s on 16 vCPUs (AMD EPYC).", "a search of cuts and their faces on the learned potential PET-MAD (14 atoms): 77 s on 16 vCPUs (AMD EPYC).", "r²SCAN relaxation of a slab, in VASP (14 atoms): 1,736 s on 16 vCPUs (AMD EPYC).", "r²SCAN trial of moments, in VASP (14 atoms): 523 s on 16 vCPUs (AMD EPYC).", "r²SCAN relaxation of a slab, from a shake, in VASP (14 atoms): 1,610 s on 16 vCPUs (AMD EPYC).", "a search of faces in a wider cell on the learned potential PET-MAD (56 atoms): 253 s on 16 vCPUs (Intel Xeon).", "r²SCAN relaxation of a slab, in VASP, 4 runs (56 atoms): 1,291 to 6,132 s each on 32 vCPUs (AMD EPYC).", "r²SCAN trial of moments, in VASP, 3 runs (56 atoms): 5,514 to 19,193 s each on 32 vCPUs (AMD EPYC, Intel Xeon).", "r²SCAN relaxation of a slab, from a shake, in VASP (56 atoms): 6,139 s on 32 vCPUs (AMD EPYC).", "a search of a guest's sites on the learned potential PET-MAD (56 atoms): 66 s on 16 vCPUs (Intel Xeon).", "r²SCAN single point of the closed cell, in VASP, 3 runs (56 atoms): 1,421 to 3,509 s each on 32 vCPUs (AMD EPYC).", "r²SCAN single point of a slab, in VASP, 4 runs (56 atoms): 3,327 to 9,445 s each on 32 vCPUs (AMD EPYC).", "r²SCAN single point of a partly opened cut, in VASP, 14 runs (56 atoms): 2,170 to 10,158 s each on 32 vCPUs (AMD EPYC, Intel Xeon).", "PBEsol relaxation of the crystal, in VASP (2 atoms): 21 s on 16 vCPUs (AMD EPYC).", "PBEsol single point of the closed cell, in VASP, 2 runs (56 atoms): 3,093 to 4,186 s each on 32 vCPUs (AMD EPYC, Intel Xeon).", "PBEsol single point of a slab, in VASP, 4 runs (56 atoms): 1,531 to 3,796 s each on 32 vCPUs (AMD EPYC, Intel Xeon).", "PBEsol single point of a partly opened cut, in VASP, 2 runs (56 atoms): 1,914 to 2,916 s each on 32 vCPUs (AMD EPYC, Intel Xeon).", "RPBE relaxation of the crystal, in VASP (2 atoms): 35 s on 16 vCPUs (AMD EPYC).", "RPBE single point of the closed cell, in VASP, 2 runs (56 atoms): 1,835 to 3,280 s each on 32 vCPUs (AMD EPYC, Intel Xeon).", "RPBE single point of a slab, in VASP, 4 runs (56 atoms): 2,106 to 4,347 s each on 32 vCPUs (AMD EPYC, Intel Xeon).", "RPBE single point of a partly opened cut, in VASP, 2 runs (56 atoms): 2,249 to 2,797 s each on 32 vCPUs (AMD EPYC).", "r²SCAN+rVV10 single point of the closed cell, in VASP, 2 runs (56 atoms): 1,613 to 2,955 s each on 32 vCPUs (AMD EPYC).", "r²SCAN+rVV10 single point of a slab, in VASP, 4 runs (56 atoms): 2,456 to 4,859 s each on 32 vCPUs (AMD EPYC, Intel Xeon).", "r²SCAN+rVV10 single point of a partly opened cut, in VASP, 2 runs (56 atoms): 2,231 to 3,714 s each on 32 vCPUs (AMD EPYC).", "r²SCAN relaxation of the crystal with its guest, in VASP (56 atoms): 3,575 s on 32 vCPUs (AMD EPYC)."]}